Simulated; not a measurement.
{"title": "Diffusion of V through Ti₂N, as an interstitial", "series": ["Guests in Ti₂N, between the sites", "V in conducting nitrides, between the sites"], "method": "Plane-wave PAW DFT in our DFT code, in a neutral periodic cell of the ideal crystal, of fixed size, at 0 K, with no zero-point energy or spin–orbit coupling. The learned potential PET-MAD-S 1.6 proposed starting structures, and gives none of the values. r²SCAN relaxed them with quicker settings: a 2×2×2 k-mesh, a smearing of 0.2 eV, coarser grids, larger cores for a host's late metals, and plane waves that fade out around 390 eV. r²SCAN's energies are single points at those structures, on a 6×6×6 mesh (interpolated from a coarser one) with that cutoff at 510 eV and a search for lower electronic and magnetic states, and are extrapolated from a smearing of 0.1 eV to none. PBEsol, RPBE and optB86b-vdW gave single points on the coarse mesh, with spin only where r²SCAN has moments and with those structures stretched to each one's own lattice, and take r²SCAN's correction for the mesh.", "search": "The potential found 17 forms and tried 95 paths between them. r²SCAN then made 25 relaxations, screened the saddles that could matter by single points, and made 24 climbing-image elastic bands, from bent starts. No saddle's vibrations were calculated. The search lets the guest push out a host atom that stays near, but adds no other defect to the ideal crystal. This is diffusion through the perfect lattice, while in a real film grain boundaries are often much faster.", "definitions": "The migration barrier is the highest saddle of the lowest path found on which the guest can travel without end, over the defect's lowest form. The highest saddle over the guest's own element is the solution energy plus the barrier. The guest comes from body-centred cubic V. A relaxation volume is by how much the defect would swell the crystal at a fixed shape (which the bulk modulus also assumes), and directions are on the conventional cell's three axes.", "known_errors": "Interstitials' barriers in compounds haven't been checked against measurements. In tests, a final mesh 1.6 times as dense moved 9 barriers by 0.01 eV on average (0.4% of their size, and 0.03 eV at most), and 21 vacancies' formation energies by 0.03 eV on average (1.4% of their size, and 0.13 eV at most). Cells of twice the size moved 14 barriers by 0.09 eV on average (3.0% of their size, and 0.39 eV at most), and 12 vacancies' formation energies by 0.07 eV on average (2.3% of their size, and 0.29 eV at most). VASP in our DFT code's place moved 7 barriers by 0.01 eV on average (0.3% of their size, and 0.02 eV at most), and 4 vacancies' formation energies by 0.01 eV on average (0.3% of their size, and 0.02 eV at most). The search can miss a lower path or form. Of 53 routes that a test searched again, twice as hard and with other potentials, 4 ended with a saddle or a resting form over 0.1 eV lower, and 2 with one that much higher, by up to 23% of the barrier. ", "host": {"name": "Ti₂N", "structure": "anti-rutile", "space_group": "P4_2/mnm (136)", "r²SCAN lattice constants, Å": [4.935, 4.935, 3.023], "r²SCAN bulk modulus, GPa": 217, "supercell": "96 sites, at least 11.57 Å from their images", "formation energy, eV per atom": {"r²SCAN": -1.47, "PBEsol": -1.47, "RPBE": -1.18, "optB86b-vdW": -1.45}, "r²SCAN chemical potentials, in eV from the pure elements'": {"Ti-rich": {"Ti": 0.0, "N": -4.4}, "N-rich": {"Ti": -2.2, "N": 0.0}}}, "values": {"migration barrier, eV": {"r²SCAN": 0.4, "PBEsol": 0.34, "RPBE": 0.31, "optB86b-vdW": 0.31}, "solution energy, eV": {"r²SCAN": 4.73, "PBEsol": 4.51, "RPBE": 4.65, "optB86b-vdW": 4.37}, "highest saddle over the guest's own element, eV": {"r²SCAN": 5.13, "PBEsol": 4.85, "RPBE": 4.96, "optB86b-vdW": 4.69}, "directions": "That barrier is for travel along [0 0 1] or any equivalent.", "migration barrier in all three dimensions, eV": {"r²SCAN": 1.45, "PBEsol": 1.24, "RPBE": 1.28, "optB86b-vdW": 1.22}, "agreement": "r²SCAN, PBEsol, RPBE and optB86b-vdW put the migration barrier from 0.31 to 0.40 eV, a spread of 23% of r²SCAN's value."}, "rates": {"about": "Each is log₁₀ of a rate in s⁻¹, as ν exp(−E/kT) with that functional's energy. ν is 3.3 THz, the frequency in a sine-shaped well of the limiting hop's r²SCAN height, length and mass. That leaves out the entropy and the number of equivalent hops, which can add two or more decades, and an error of 0.1 eV is 0.75 decades at 400 °C.", "one interstitial's passages over the highest saddle": {"100 °C": {"r²SCAN": 7.1, "PBEsol": 7.9, "RPBE": 8.3, "optB86b-vdW": 8.3}, "400 °C": {"r²SCAN": 9.5, "PBEsol": 10.0, "RPBE": 10.2, "optB86b-vdW": 10.2}, "800 °C": {"r²SCAN": 10.7, "PBEsol": 10.9, "RPBE": 11.1, "optB86b-vdW": 11.0}}}, "the lowest form, in r²SCAN": {"form": "The guest lies off the sites, 1.25 Å from the nearest. Empty or shared site: Ti (1.2 Å from the guest). An atom of Ti lies off the sites, 1.95 Å from the guest.", "guest's nearest atoms' distances, Å": {"Ti": [1.95, 2.34, 2.34, 2.51], "N": [2.18, 2.18]}, "guest's moment, μB": 0.0, "relaxation volume, Å³": 10.5, "atoms around the guest (x y z from it, Å)": "Ti 1.65 1.04 0.00; N 0.06 1.64 -1.43; N 0.06 1.64 1.43; Ti -1.69 0.37 -1.58; Ti -1.69 0.37 1.58; Ti -1.01 -2.30 0.00; N -2.50 -0.77 0.00; Ti 1.54 -1.77 1.46; Ti 1.54 -1.77 -1.46; N 2.68 -0.78 0.00; Ti -0.96 2.72 0.00; Ti 1.01 0.69 2.95; Ti 1.01 0.69 -2.95"}, "the highest saddle, in r²SCAN": {"on a hop in which": "the guest moves 1.86 Å", "guest's nearest atoms' distances, Å": {"Ti": [2.04, 2.37, 2.38, 2.43, 2.65], "N": [2.2, 2.28]}, "guest's moment, μB": 0.0, "relaxation volume, Å³": 10.7, "atoms around the guest (x y z from it, Å)": "Ti -1.52 -1.18 -0.67; N -1.95 0.22 0.99; N 0.43 -2.19 -0.45; Ti -0.69 1.96 1.14; Ti 1.62 -1.33 1.12; Ti 2.01 1.30 -0.43; Ti -0.59 1.68 -1.96; Ti 1.44 -1.20 -1.95; N 0.45 2.73 -0.44; Ti -0.99 -0.74 2.54; N -2.16 0.24 -2.05; N 2.99 0.24 1.06; Ti -3.01 1.25 -0.45; Ti 1.87 1.21 2.54; Ti -0.53 -3.23 1.04; N 0.46 -2.24 2.58"}, "path": {"about": "Energies here are r²SCAN's with the quicker settings, over form A, which is the lowest with the final ones. These hops can be repeated without end, and each round advances the guest by 1.51 Å along [0 0 1] on average.", "forms": {"A": {"energy, eV": 0.0, "form": "The guest lies off the sites, 1.25 Å from the nearest. Empty or shared site: Ti (1.2 Å from the guest). An atom of Ti lies off the sites, 1.95 Å from the guest."}}, "hops": [{"from": "A", "to": "A", "in which": "the guest moves 1.86 Å", "top, eV": 0.4}]}, "run_times": ["r²SCAN relaxation of the perfect supercell, in our DFT code (96 atoms): 59 s on 16 vCPUs (AMD EPYC).", "r²SCAN single points at the full cutoff, on the fine mesh with a search for lower electronic states, and on the coarse mesh, in our DFT code (96 atoms): 1,086 s on 16 vCPUs (Intel Xeon).", "single points in PBEsol, RPBE, optB86b-vdW, in our DFT code (96 atoms): 85 s on 8 vCPUs (AMD EPYC).", "relaxations of a reference crystal or molecule in each functional, in our DFT code, 8 runs (1 to 6 atoms): 7 to 43 s each on 8 vCPUs (AMD EPYC).", "a search for forms and paths with the learned potential PET-MAD-S 1.6, which only proposes structures (97 atoms): 1,185 s on 8 vCPUs (AMD EPYC).", "a stretch of the search for the lowest path, which is many r²SCAN relaxations and elastic bands, in our DFT code (97 atoms): 1,447 s on one H100.", "r²SCAN single points at the full cutoff, on the fine mesh with a search for lower electronic states, and on the coarse mesh, in our DFT code, 7 runs (97 atoms): 27 to 45 s each on one H100.", "single points in PBEsol, RPBE, optB86b-vdW, in our DFT code (97 atoms): 59 s on one H100."]}